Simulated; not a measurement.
{"formula": "Gd3IO8", "space_group": "Cmcm", "property": "orbital make-up of the electronic states", "method": {"name": "r²SCAN, with Löwdin's projections of the states", "program": "our DFT code", "known_error": "In our tests on 61 crystals, our DFT code and VASP agreed within 0.05 eV on a centre and 1 point on a share nine times in ten, but another choice of orbitals often changes a share by 10 to 60% of itself, and typically moves a centre by 0.1 eV, or by 0.3 for an early metal's d and 0.7 for a metal's p."}, "notes": ["Our DFT code projects the states on free atoms' orbitals, made orthogonal by Löwdin's method, and our own script averages over energy, so counts and shares are approximate.", "A shell's centre is the mean energy of the middle 80% of its filled states, over all its element's atoms, and its marks are the means around their 10% and 90% points. Its count includes its share of the bonds, so a formally empty shell has one too.", "What a shell has below the lowest energy that is counted, as in the 2s bands of N, O and F, is left out, so its count can be short.", "r²SCAN puts Gd's filled 4f states about 3 eV too high, and its empty ones too low.", "Energies are from the valence-band top, and states are counted down to −12 eV. A shell may have gaps between its marks, so its centre is a mean and needn't be a level. Weight in a distant band can pull a mark far out, and the centre too.", "The shares of the highest filled and the lowest empty state are means over any states that are degenerate with them. Those within 0.3 eV can differ, since a flatter band nearby can outweigh that state.", "The rest of the states lies in shells that aren't named, such as most elements' outer s, or in no orbital, as between the atoms. At the lowest empty state it is so large that the named shells are a poor description. Most metals' empty p shells aren't projected on, so their neighbours' counts and shares take in part of that weight.", "The d shell of Gd is wide enough to take in part of the neighbours' states, so its weight in the filled states can be too high.", "These states are calculated without spin–orbit coupling, which would split Gd 4f and I 5p.", "The remaining notes are on the crystal's structure and ground state.", "The gap in r²SCAN is typically 20 to 30% too narrow, by our tests.", "r²SCAN can choose the wrong magnetic order, or give one to a crystal that really has none."], "caution": "The crystal's structure or ground state is in some doubt; see the notes after the results.", "values": {"filled_shells": {"Gd 5d": {"electrons_per_atom": 1.1, "centre_eV": -2.42, "lower_mark_eV": -5.1, "upper_mark_eV": -0.8}, "Gd 4f": {"electrons_per_atom": 7.1, "centre_eV": -2.35, "lower_mark_eV": -2.9, "upper_mark_eV": -1.6}, "I 5p": {"electrons_per_atom": 1.4, "centre_eV": -6.27, "lower_mark_eV": -6.8, "upper_mark_eV": -5.2}, "O 2p": {"electrons_per_atom": 4.9, "centre_eV": -2.14, "lower_mark_eV": -5.2, "upper_mark_eV": -0.5}}, "shares_within_0.3_eV_of_the_valence_band_top_percent": {"O 2p": 89, "Gd 4f": 5, "Gd 5d": 4, "the rest": 2}, "shares_within_0.3_eV_of_the_conduction_band_bottom_percent": {"O 2p": 44, "Gd 5d": 15, "Gd 4f": 3, "the rest": 38}, "shares_of_the_highest_filled_state_percent": {"O 2p": 90, "Gd 4f": 4, "Gd 5d": 4, "the rest": 3}, "shares_of_the_lowest_empty_state_percent": {"O 2p": 42, "Gd 5d": 14, "Gd 4f": 2, "the rest": 42}}, "structure": {"cell": {"a": 8.324, "b": 12.043, "c": 6.146}, "sites": [["Gd", "4c", 0, 0.1014, 0.25], ["Gd", "8g", 0.2208, 0.3917, 0.25], ["I", "4c", 0, 0.6829, 0.25], ["O", "4c", 0, 0.5291, 0.25], ["O", "4c", 0, 0.8391, 0.25], ["O", "8e", 0.1629, 0, 0], ["O", "8f", 0, 0.3103, 0.0536], ["O", "8g", 0.2268, 0.694, 0.25]], "relaxed_in": "r²SCAN", "starting_structure": "a guess, made by putting other elements into another crystal's structure, and relaxing or resizing it with learned potentials"}, "ground_state": {"method": "r²SCAN", "program": "our DFT code", "energy_above_hull_meV_per_atom": 0, "magnetic_order": "antiferromagnetic", "kind_of_order_is_decided_in_this_method": false}, "notes_on_the_results": {"notes": ["The remaining notes are on the crystal's structure and ground state.", "The magnetic order is undecided, since the lowest states are too close to rank with confidence.", "The gap depends on the order: in r²SCAN and on the same k-points, another state, with a net moment of 7.0 μB per formula unit, has a gap that is 0.08 eV narrower."]}, "run_times": {"this_property": ["Our DFT code, r²SCAN single point with density of states (24 atoms, 4×4×4 k-mesh, 576-point k-mesh for the density of states, spin-polarised): 5.5 min on 16 vCPUs (Intel Xeon)."]}}